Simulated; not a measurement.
{"formula": "FrAu3Se2", "space_group": "P-3m1", "property": "relaxed structure and formation energy", "method": {"name": "r²SCAN+rVV10", "program": "our DFT code", "known_error": "On compounds with a large volume per atom in our tests, it missed measured formation enthalpies by 0.06 eV per atom and volumes by 1.7% on average."}, "notes": ["A learned potential took the relaxation's first steps, and DFT finished it. No distortion of lower symmetry was looked for, except any that an order of spins or orbitals brings, so the crystal may be unstable against one.", "The values with spin–orbit coupling rest on a further run, with no atom moved. All the others leave it out. In our tests on six compounds, our DFT code and VASP differed by 0.01 eV per atom on average in the coupling's effect on the formation energy.", "The hull is built from a list of measured and predicted phases of these elements, in the same method. Most of those were relaxed by a learned potential and then loosely by DFT, which in a few left the potential's cell as it was.", "The formation energy is relative to bcc Fr (a calculated form, as the solid has never been made), fcc Au and trigonal Se.", "Our list of phases has no other structure of this formula, so none was compared.", "Nearly all the compounds of Fr from which the hull is built are copies of like elements' compounds, so a missing competing phase is likelier than usual.", "Francium has no stable isotope, so this crystal is radioactive.", "The gap in r²SCAN+rVV10 is typically 20 to 30% too narrow, by our tests.", "With spin–orbit coupling a gap in r²SCAN+rVV10 is usually too narrow, so it needn't be nearer the real one than the gap without."], "values": {"formation_energy_eV_per_atom": -0.461, "energy_above_hull_meV_per_atom": 0, "band_gap_eV": 2.08, "gap_is_direct": false, "least_direct_gap_eV": 2.29, "density_g_per_cm3": 8.97, "volume_Å3_per_atom": 29.98, "magnetic_order": "none", "formation_energy_with_spin_orbit_eV_per_atom": -0.438, "band_gap_with_spin_orbit_eV": 1.91, "least_direct_gap_with_spin_orbit_eV": 1.96, "dimensions_of_bonding": 3, "is_polar": false, "nearest_neighbours_Å": {"Au–Se": 2.45, "Fr–Se": 3.81}, "neighbours": {"Fr": "6 Se at 3.81 Å", "Au": "2 Se at 2.45 Å (180° apart)", "Se": "3 Au at 2.45 Å and 3 Fr at 3.81 Å"}, "shortest_distances_of_other_pairs_Å": {"Au–Au": 3.2}, "lowest_mixture_of_other_formulas": [{"formula": "FrAuSe2", "space_group": "P4/mbm", "share_of_atoms": 0.667, "formation_energy_eV_per_atom": -0.669, "structure_is_by_analogy": true}, {"formula": "Au", "share_of_atoms": 0.333}], "energy_above_that_mixture_meV_per_atom": -14}, "structure": {"cell": {"a": 6.397, "c": 5.076}, "sites": [["Fr", "1a", 0, 0, 0], ["Au", "3f", 0.5, 0, 0.5], ["Se", "2d", "1/3", "2/3", 0.1839]], "relaxed_in": "r²SCAN+rVV10", "before_relaxation": {"source": "a guess, made by putting other elements into another crystal's structure, with its cell estimated from like compounds, by learned potentials and a fit to DFT's volumes", "space_group": "P-3m1", "cell": {"a": 6.395, "c": 5.297}, "sites": [["Fr", "1a", 0, 0, 0], ["Au", "3f", 0.5, 0, 0.5], ["Se", "2d", "1/3", "2/3", 0.1891]]}}, "notes_on_the_results": {"notes": ["The relaxed crystal is itself among the listed phases, one built by analogy with a form of CsAu₃Se₂.", "No moments survive from a start with parallel spins.", "The band gap is indirect, from A to M. The least direct gap lies at A."]}, "run_times": {"relaxation_and_ground_state": ["The learned potential PET-MAD, first guess at the structure, which DFT may not use (6 atoms): 16 s on 4 vCPUs (Intel Xeon).", "Our DFT code, r²SCAN+rVV10 single point, 3 runs (6 atoms): from 10 s (36 k-points) to 61 s (60 k-points, spin-polarised) on 4 vCPUs (Intel Xeon), summing to 89 s.", "Our DFT code, r²SCAN+rVV10 relaxation (6 atoms, 60 k-points, 8 steps): 87 s on 4 vCPUs (Intel Xeon).", "Our DFT code, r²SCAN+rVV10 single point with band energies, 2 runs (6 atoms, 60 k-points): 12 s (bands at 10 k-points) and 17 s (bands at 53 k-points) on 4 vCPUs (Intel Xeon).", "Our DFT code, r²SCAN+rVV10+SOC single point with band energies (6 atoms, 36 k-points, bands at 9 k-points): 2.0 min on 4 vCPUs (Intel Xeon).", "Our DFT code, r²SCAN+rVV10+SOC single point with band energies (6 atoms, 36 k-points, with a search for the band edges over many further k-points): 2.1 min on 16 vCPUs (Intel Xeon).", "Together these used 57 vCPU-minutes."]}}